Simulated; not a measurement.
{"formula": "K2HAt", "space_group": "Pnma", "property": "orbital make-up of the electronic states", "method": {"name": "r²SCAN+rVV10, with Löwdin's projections of the states", "program": "our DFT code", "known_error": "In our tests on 61 crystals, our DFT code and VASP agreed within 0.05 eV on a centre and 1 point on a share nine times in ten, but another choice of orbitals often changes a share by 10 to 60% of itself, and typically moves a centre by 0.1 eV, or by 0.3 for an early metal's d and 0.7 for a metal's p."}, "notes": ["Our DFT code projects the states on free atoms' orbitals, made orthogonal by Löwdin's method, and our own script averages over energy, so counts and shares are approximate.", "A shell's centre is the mean energy of the middle 80% of its filled states, over all its element's atoms, and its marks are the means around their 10% and 90% points. Its count includes its share of the bonds, so a formally empty shell has one too.", "Energies are from the valence-band top, and states are counted down to −12 eV, or −17 for K 3p and At 6p. A shell may have gaps between its marks, so its centre is a mean and needn't be a level. Weight in a distant band can pull a mark far out, and the centre too.", "The shares of the highest filled and the lowest empty state are means over any states that are degenerate with them. Those within 0.3 eV can differ, since a flatter band nearby can outweigh that state.", "These states are calculated without spin–orbit coupling, which would split At 6p.", "The remaining notes are on the crystal's structure and ground state.", "Nearly all the compounds of At from which the hull is built are copies of like elements' compounds, so a missing competing phase is likelier than usual.", "Spin–orbit coupling, left out unless a result names it, is strong in At. In our r²SCAN tests it raised four astatides' formation energies by 0.2 eV per At atom, lowered KAtF₄'s by as much, and narrowed the astatides' gaps by up to 0.9 eV.", "The gap in r²SCAN+rVV10 is typically 20 to 30% too narrow, by our tests.", "With spin–orbit coupling a gap in r²SCAN+rVV10 is usually too narrow, so it needn't be nearer the real one than the gap without."], "caution": "Some of these results are doubtful; see the notes after them.", "structure": {"cell": {"a": 7.732, "b": 5.162, "c": 12.972}, "sites": [["K", "4c", 0.1337, 0.25, 0.229], ["K", "4c", 0.1506, 0.25, 0.5489], ["H", "4c", 0.423, 0.25, 0.1117], ["At", "4c", 0.1366, 0.25, 0.8708]], "relaxed_in": "r²SCAN+rVV10", "starting_structure": "a guess, made by putting other elements into another crystal's structure, with its cell estimated from like compounds, by learned potentials and a fit to DFT's volumes"}, "values": {"filled_shells": {"K 3p": {"electrons_per_atom": 6.0, "centre_eV": -13.23, "lower_mark_eV": -13.4, "upper_mark_eV": -13.1}, "H 1s": {"electrons_per_atom": 1.6, "centre_eV": -0.19, "lower_mark_eV": -0.9, "upper_mark_eV": 0.0}, "At 6p": {"electrons_per_atom": 5.7, "centre_eV": -1.55, "lower_mark_eV": -2.1, "upper_mark_eV": -1.0}}, "shares_within_0.3_eV_of_the_valence_band_top_percent": {"H 1s": 75, "At 6p": 13, "the rest": 12}, "shares_within_0.3_eV_of_the_conduction_band_bottom_percent": {"H 1s": 9, "At 6p": 3, "the rest": 88}, "shares_of_the_highest_filled_state_percent": {"H 1s": 64, "At 6p": 25, "the rest": 11}, "shares_of_the_lowest_empty_state_percent": {"H 1s": 7, "At 6p": 1, "the rest": 92}}, "ground_state": {"method": "r²SCAN+rVV10", "program": "our DFT code", "energy_above_hull_meV_per_atom": 19, "magnetic_order": "none"}, "notes_on_the_results": {"notes": ["The highest energy at which K 3p holds most of the states is −13.01 eV, and the next band begins 10.70 eV above that.", "The rest of the states lies in shells that aren't named, such as most elements' outer s, or in no orbital, as between the atoms. At the conduction-band bottom it is so large that the named shells are a poor description. Most metals' empty p shells aren't projected on, so their neighbours' counts and shares take in part of that weight."]}, "run_times": {"this_property": ["Our DFT code, r²SCAN+rVV10 single point with density of states (16 atoms, 60 k-points, 385-point k-mesh for the density of states): 19 s on 16 vCPUs (AMD EPYC)."]}}